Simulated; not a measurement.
{"formula": "Ba6Cu3N5", "space_group": "P4_2mc", "property": "effective masses", "method": {"name": "r²SCAN without spin–orbit coupling or phonons, as the bare bands' conductivity masses, averaged over each edge's carriers at 300 K", "program": "The DFT code and BoltzTraP2 26.3.1"}, "notes": ["A carrier's mass is the harmonic mean over directions.", "The distance to the next band is the least at one k-point, among the states within 0.1 eV of the edge."], "caution": "Some of these results are doubtful; see the notes after them.", "values": {"electron_mass_mₑ": 0.8, "electron_masses_by_direction_mₑ": {"in the ab plane": 0.87, "along c": 0.69}, "electron_density_of_states_mass_mₑ": 0.77, "effective_density_of_conduction_states_at_300_K_per_cm3": 1.7e+19, "conduction_bottom_at": "Γ", "distance_to_the_next_conduction_band_eV": 0.05, "hole_mass_mₑ": 2.4, "hole_masses_by_direction_mₑ": {"in the ab plane": 3.0, "along c": 1.7}, "hole_density_of_states_mass_mₑ": 2.2, "effective_density_of_valence_states_at_300_K_per_cm3": 8.1e+19, "valence_top_at": "M", "distance_to_the_next_valence_band_eV": 0.2}, "structure": {"cell": {"a": 9.062, "c": 7.675}, "sites": [["Ba", "2a", 0, 0, -0.011], ["Ba", "2c", 0, 0.5, 0], ["Ba", "8f", 0.2647, 0.3054, 0.6828], ["Cu", "2b", 0.5, 0.5, 0.4449], ["Cu", "4d", 0.3637, 0, 0.903], ["N", "2c", 0, 0.5, 0.5876], ["N", "4d", 0.2255, 0, 0.7235], ["N", "4e", 0.2966, 0.5, 0.9562]], "relaxed_in": "r²SCAN", "starting_structure": "a guess, made by putting other elements into another crystal's structure, and relaxing or resizing it with learned potentials"}, "ground_state": {"method": "r²SCAN", "program": "dft", "energy_above_hull_meV_per_atom": 7, "magnetic_order": "none"}, "notes_on_the_results": {"notes": ["The gap of these bands, 0.62 eV, is well under HSE06's with spin–orbit coupling, 1.29, so their edges may be other states than the real ones, or have other shapes.", "The remaining notes are on the crystal's structure and ground state.", "At its size, the gap in r²SCAN is typically 20 to 40% too narrow, by our tests, and can be under half the real one."], "on_the_method": {"known_error": "These bands' gap is far from HSE06's, which our tests don't cover, and a light band's mass can then be off by a factor of two or more."}}, "run_times": {"this_property": ["r²SCAN single point with band energies, 5 runs (28 atoms, 36 k-points): from 24 s (bands at 18 k-points) to 2.9 min (bands at 320 k-points) on 16 vCPUs (AMD EPYC), summing to 8.2 min.", "BoltzTraP2, band interpolation and Boltzmann transport (28 atoms, 9 bands, 143 irreducible k-points): 2 s on 4 vCPUs (AMD EPYC).", "Together these used 2.2 vCPU-hours."]}}